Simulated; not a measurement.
{"material": "P4/mmm FeNi(001) on Cmc2₁ Cs₂S₃(010)", "family": "metals on semiconductors and insulators", "design": {"substrate": "Cs2S3", "film": "FeNi", "fit": 1}, "method": "Our DFT code. r²SCAN+rVV10 with PAW at 480 eV and a dipole correction, on two stoichiometric slabs that meet at one interface, in vacuum. A metal's slab is about 12 Å thick, and another's about 18 to 22 Å, or less in the densest crystals. The learned potential PET-MAD, with D3, thins the strained film, relaxes each slab's far face, and searches the placings of a few stored endings. It moves a magnetic metal, and some other magnets, only as a whole, and those thin as a usual metal does. For up to three pairs of endings, DFT then relaxes up to 6 Å on each side of the interface, with the rest of the film rigid, and the same atoms of each slab alone. The values are those of the pair with the highest work of separation less the cost of its two cuts, which is the potential's less what the bare slabs gain in DFT. Band edges are the unstrained bulk crystals' in HSE06, plus spin–orbit shifts from r²SCAN in VASP where an element is as heavy as Cu (in a magnet, only with Se, Br, Te or I). They are lined up by the atoms' potentials in each slab's middle, and followed to the interface along any field there. Where a metal's carriers enter r²SCAN's own bands, they are read just behind the relaxed atoms. The crystals were relaxed once beforehand in VASP's r²SCAN+rVV10, and PET-MAD ranked their faces.", "check_against_measurements": {"summary": "The barriers were compared with published measurements on 249 pairs, whatever face was measured and with a pair's two barriers related by its measured gap, and were 0.45 eV off for electrons and 0.53 for holes (root mean square), with the largest misses on wide gaps. Their differences between two substrates under one metal beat predicting none, though for electrons only narrowly without the gaps of over 5 eV, but those between two metals on one substrate didn't: they were 0.44 eV off against 0.38, though 70% of those measured at 0.2 eV or more had the right sign. The works were compared with those of 62 pairs, mostly from liquid drops on ceramics or glass and then raised by 28% (the median by which the solid metals' calculated surface energies exceed their liquids' measured surface tensions), and were 0.76 J/m² too high on average, most of all on nitrides, SiC and diamond, and their differences were worse than predicting none (1.04 against 0.54 J/m²). The dipole is unchecked. Where two metals' barriers were calculated to differ by 0.65 eV or more, the measured difference was typically a third of that, so a ranking of metals is the calculation's, and may not hold in real contacts. The 25 electron barriers that were calculated at 0.6 eV or less, with 1.5 eV or more for holes, were 0.5 eV too low on average. About a fifth of the library was added after this comparison: most of its magnets, ordered alloys and semimetals, every crystal of over 24 atoms, and those with Pr, Nd or a noble gas. Eleven electron barriers with those metals, seven of them Cr's, were then 0.77 eV off, or 0.43 without Cr on BN, which was 2.2 eV too low. Three more were stopped unfinished.", "properties": {"electron barrier": {"bar": "missed, with an error in a change of substrate of 0.63 eV, against a bar of 0.40 and 1.31 for predicting no change", "least_change_taken_as_resolved": "0.65 eV"}, "hole barrier": {"bar": "missed, with an error in a change of substrate of 0.80 eV, against a bar of 0.40 and 1.71 for predicting no change", "least_change_taken_as_resolved": "0.8 eV"}}, "failed": {"a barrier's change between two metals on one substrate": "an error of 0.44 eV, against a bar of 0.40 and 0.38 for predicting no change", "work of separation": "an error in a change of 1.04 J/m², against a bar of 0.45 and 0.54 for predicting no change"}}, "known_limit": "Against measurements of liquid metals on crystals with a gap, this method's works of separation did worse than predicting no change. They are those of ideal, clean faces, and can be many times the measured ones, above all on diamond, SiC and nitrides.", "no_result": "In the learned potential PET-MAD the two crystals' atoms mix at once, so the search found no abrupt interface.", "run_times": ["HSE06 band edges of a bulk crystal in our DFT code (10 atoms): 14 s on 16 vCPUs (AMD EPYC).", "r²SCAN+rVV10 potentials and edges of a bulk crystal in our DFT code (10 atoms): 7 s on 16 vCPUs (AMD EPYC)."]}